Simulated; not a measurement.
{"material": "R-3m Ti₈C₅(0001) on P6₃22 SrTa₄O₁₁(11-20)", "family": "metals on semiconductors and insulators", "design": {"substrate": "SrTa4O11", "film": "Ti8C5", "fit": 1}, "method": "One abrupt interface between two stoichiometric slabs in vacuum, at 0 K, with the film strained to the substrate. Indices are on the axes of each space group's standard setting. Each crystal was relaxed beforehand in r²SCAN+rVV10 in VASP. The learned potential PET-MAD ranked its faces and endings, and with D3 chose the arrangement, and but for magnetic metals and some other magnets set the film's thinning and inner displacements and each slab's far face, which DFT holds as they are. r²SCAN+rVV10 in our DFT code (PAW, 480 eV, dipole correction) relaxed up to 6 Å on each side of the interface, and the same atoms of each slab alone, for up to three pairs of endings. The values are those of the pair with the highest work of separation less the cost of its two cuts, which is the potential's less what the bare slabs gain in DFT. Band edges are those of the unstrained bulk crystals in HSE06, plus any spin–orbit shift from r²SCAN in VASP, lined up by the atoms' potentials in each slab's middle, and followed to the interface along any field there.", "check_against_measurements": {"summary": "The barriers were compared with published measurements on 249 pairs, whatever face was measured and with a pair's two barriers related by its measured gap, and were 0.45 eV off for electrons and 0.53 for holes (root mean square), with the largest misses on wide gaps. Their differences between two substrates under one metal beat predicting none, though for electrons only narrowly without the gaps of over 5 eV, but those between two metals on one substrate didn't: they were 0.44 eV off against 0.38, though 70% of those measured at 0.2 eV or more had the right sign. The works were compared with those of 62 pairs, mostly from liquid drops on ceramics or glass and then raised by 28% (the median by which the solid metals' calculated surface energies exceed their liquids' measured surface tensions), and were 0.76 J/m² too high on average, most of all on nitrides, SiC and diamond, and their differences were worse than predicting none (1.04 against 0.54 J/m²). The dipole is unchecked. Where two metals' barriers were calculated to differ by 0.65 eV or more, the measured difference was typically a third of that, so a ranking of metals is the calculation's, and may not hold in real contacts. The 25 electron barriers that were calculated at 0.6 eV or less, with 1.5 eV or more for holes, were 0.5 eV too low on average. About a fifth of the library was added after this comparison: most of its magnets, ordered alloys and semimetals, every crystal of over 24 atoms, and those with Pr, Nd or a noble gas. Eleven electron barriers with those metals, seven of them Cr's, were then 0.77 eV off, or 0.43 without Cr on BN, which was 2.2 eV too low. Three more were stopped unfinished.", "properties": {"electron barrier": {"bar": "missed, with an error in a change of substrate of 0.63 eV, against a bar of 0.40 and 1.31 for predicting no change", "least_change_taken_as_resolved": "0.65 eV"}, "hole barrier": {"bar": "missed, with an error in a change of substrate of 0.80 eV, against a bar of 0.40 and 1.71 for predicting no change", "least_change_taken_as_resolved": "0.8 eV"}}, "failed": {"a barrier's change between two metals on one substrate": "an error of 0.44 eV, against a bar of 0.40 and 0.38 for predicting no change", "work of separation": "an error in a change of 1.04 J/m², against a bar of 0.45 and 0.54 for predicting no change"}}, "known_limit": "Against measurements of liquid metals on crystals with a gap, this method's works of separation did worse than predicting no change. They are those of ideal, clean faces, and can be many times the measured ones, above all on diamond, SiC and nitrides.", "warnings": ["Only those faces of SrTa₄O₁₁ that have small cells were tried, so it may have one of lower energy.", "Nothing tests how far the two crystals would react in time, or whether this interface could be grown. Other faces, endings or oxygen contents can give very different values."], "caution": "Some of these results are doubtful; see the notes after them.", "substrate": {"formula": "SrTa4O11", "space_group": "P6_322", "lattice_lengths_A": [6.243, 6.243, 12.349], "face": "(11-20)", "cells_in_the_ending": 1, "outer_planes_before_relaxing": "Ta₂O₂, O₆ at 0.6 Å, Ta₃O₂ at 1.2 Å, O₄ at 1.5 Å (the cut goes through a plane of Ta₃O₄, and leaves it partly filled, with Ta₂O₂)", "on_the_relaxed_bare_face": "each element's outermost atom lies at a depth of 0.0 Å for O, 1.2 Å for Ta and 1.6 Å for Sr", "hse06_gap_eV": 4.91, "r2scan_rvv10_gap_without_spin_orbit_coupling_eV": 4.09, "spin_orbit_coupling_included": true, "bare_ionisation_energy_eV": 8.98, "bare_electron_affinity_eV": 4.07}, "film": {"formula": "Ti8C5", "space_group": "R-3m", "lattice_lengths_A": [6.117, 6.117, 14.826], "face": "(0001)", "cells_in_the_ending": 1, "outer_planes_before_relaxing": "Ti₄, C₄ at 1.2 Å, Ti₄ at 2.3 Å", "on_the_relaxed_bare_face": "each element's outermost atom lies at a depth of 0.0 Å for Ti and 1.1 Å for C", "note": "The lattice lengths are the unstrained crystal's, and the bare levels the strained film's.", "bare_work_function_eV": 4.73}, "fit": "4 cells of Ti₈C₅(0001) on 1 of SrTa₄O₁₁(11-20), with [1-100] along [1-100], in 133.5 Å² and 348 atoms; the film is strained by +2.1% and +0.9% in the plane and −0.6% along its normal", "values": {"electron_barrier_eV": 0.49, "hole_barrier_eV": 4.42, "work_of_separation_J_per_m2": 2.74, "shortest_distance_across_A": 1.9, "interface_dipole_eV": 0.17}, "standard_errors": {}, "definitions": {"electron_barrier_eV": "The substrate's conduction edge less the Fermi level.", "hole_barrier_eV": "The Fermi level less the substrate's valence edge.", "work_of_separation_J_per_m2": "The energy to part the interface into two relaxed slabs, with the film still strained.", "shortest_distance_across_A": "The shortest distance between an atom of the substrate and one of the film.", "interface_dipole_eV": "How far joining raises the film's levels against the substrate's, from where a common vacuum level puts them."}, "search": ["the learned potential PET-MAD, with D3's dispersion, relaxed 48 placings of 6 pairs of endings, and has a work of separation of 2.98 J/m² for this one", "SrTa₄O₁₁ ends, before relaxing and in one cell of its face, in Ta₂O₂, O₆ at 0.6 Å, Ta₃O₂ at 1.2 Å, O₄ at 1.5 Å (the cut goes through a plane of Ta₃O₄, and leaves it partly filled, with Ta₂O₂)", "Ti₈C₅ ends, before relaxing and in one cell of its face, in Ti₄, C₄ at 1.2 Å, Ti₄ at 2.3 Å"], "other_endings": ["in the same DFT with Ti₈C₅ ending in C, Ti₄ at 1.3 Å, C₄ at 2.5 Å, which ranks 0.24 J/m² behind: electron barrier 0.69 eV, hole barrier 4.22 eV, dipole +0.04 eV and work of separation 2.48 J/m², with a bare work function of 4.80 eV for Ti₈C₅ and C–Ta nearest across (its joined cell's furthest atom, of O, moved 1.71 Å; less sure, for a rearranged joined cell, a rearranged bare slab and the start of a reaction or of mixing)", "in the same DFT with SrTa₄O₁₁ ending in O₃, Ta₃O₂ at 0.5 Å, O₄ at 0.9 Å, Sr₂Ta₂O₄ at 1.5 Å (the cut goes through a plane of O₆, and leaves it partly filled, with O₃), which ranks 0.29 J/m² behind: electron barrier 0.77 eV, hole barrier 4.14 eV, dipole +1.04 eV and work of separation 2.42 J/m², with a bare ionisation energy of 7.83 eV for SrTa₄O₁₁ and Ti–O nearest across (its joined cell's furthest atom, of O, moved 1.34 Å; less sure, for a field in a slab, states deep in a bare slab's gap, a rearranged joined cell and the start of a reaction or of mixing)"], "bonding": "shortest distance across 1.90 Å (Ti–O, the film's atom first); contacts within 1.17 times their covalent radii and 0.7 Å of both atoms' shortest: Ti–O 16.5 per nm² at 1.90–2.63 Å, Ti–Ta 3.0 per nm² at 2.65–2.75 Å", "structure": {"cell_A": [[10.814, 0.0, 0.0], [0.0, 12.349, 0.0], [0.0, 0.0, 48.0]], "symbols": "Ta O O O O Sr Sr Ta Ta O O O O O O O O Ta O O Ta Ta O O O O O O Ta Ta O O Ta O O O O Sr Sr Ta Ta O O O O O O O O Ta O O Ta Ta O O O O O O Ta Ta O O Ta O O O O Sr Sr Ta Ta O O O O O O O O Ta O O Ta Ta O O O O O O Ta Ta O O Ta O O O O Sr Sr Ta Ta O O O O O O O O Ta O O Ta Ta O O O O O O Ta Ta O O Ta O O O O Sr Sr Ta Ta O O O O O O O O Ta O O Ta Ta O O O O O O Ta Ta O O Ta O O O O Sr Sr Ta Ta O O O O O O O O Ta O O Ta Ta O O O O O O Ta Ta O O C Ti Ti Ti Ti C C C C Ti Ti Ti Ti C Ti Ti Ti Ti C C C C Ti Ti Ti Ti C Ti Ti Ti Ti C C C C Ti Ti Ti Ti C Ti Ti Ti Ti C C C C Ti Ti Ti Ti C Ti Ti Ti Ti C C C C Ti Ti Ti Ti C Ti Ti Ti Ti C C C C Ti Ti Ti Ti C Ti Ti Ti Ti C C C C Ti Ti Ti Ti C Ti Ti Ti Ti C C C C Ti Ti Ti Ti C Ti Ti Ti Ti C C C C Ti Ti Ti Ti C Ti Ti Ti Ti C C C C Ti Ti Ti Ti C Ti Ti Ti Ti C C C C Ti Ti Ti Ti C Ti Ti Ti Ti C C C C Ti Ti Ti Ti", "substrate_atoms": 192, "positions_from_the_learned_potential_A": [[5.41, 12.35, 7.88], [1.62, 7.32, 7.38], [9.2, 5.03, 7.38], [4.67, 1.76, 7.28], [6.14, 10.58, 7.29], [7.54, 3.19, 8.15], [3.29, 9.16, 8.15], [7.03, 9.28, 8.49], [3.8, 3.06, 8.5], [7.13, 0.7, 8.23], [3.87, 6.57, 8.31], [6.95, 5.78, 8.31], [3.69, 11.66, 8.23], [5.59, 8.27, 8.95], [5.24, 4.07, 8.95], [9.34, 12.34, 9.2], [1.48, 0.02, 9.21], [5.41, 6.17, 9.35], [8.44, 8.07, 8.51], [2.39, 4.27, 8.52], [8.95, 5.95, 8.86], [1.87, 6.4, 8.86], [0.0, 6.17, 9.25], [2.05, 8.05, 9.87], [8.78, 4.3, 9.87], [3.45, 1.96, 9.9], [7.39, 10.38, 9.89], [5.42, 12.34, 9.81], [7.54, 0.16, 10.27], [3.27, 12.19, 10.27], [7.69, 2.01, 10.43], [3.12, 10.34, 10.43], [10.81, 12.35, 10.39], [6.64, 6.6, 10.77], [4.18, 5.75, 10.77], [10.46, 1.92, 10.78], [0.36, 10.42, 10.78], [1.77, 3.13, 11.46], [9.05, 9.22, 11.47], [1.77, 9.21, 11.47], [9.05, 3.14, 11.47], [1.82, 0.47, 11.46], [9.11, 6.58, 11.32], [1.71, 5.76, 11.32], [9.0, 11.87, 11.46], [0.33, 8.11, 12.09], [10.48, 4.24, 12.09], [4.07, 12.29, 12.13], [6.75, 0.06, 12.13], [0.01, 6.17, 12.29], [3.11, 8.07, 12.35], [7.71, 4.28, 12.35], [3.46, 6.13, 12.5], [7.38, 6.21, 12.5], [5.41, 6.17, 12.95], [7.41, 8.08, 12.96], [3.41, 4.27, 12.96], [8.81, 1.91, 12.99], [2.0, 10.44, 12.99], [10.81, 0.0, 13.0], [1.94, 0.0, 13.42], [8.88, 0.0, 13.42], [2.34, 1.91, 13.58], [8.48, 10.44, 13.58], [5.41, 0.0, 13.65], [1.33, 6.17, 13.77], [9.48, 6.17, 13.77], [5.07, 1.91, 13.92], [5.74, 10.44, 13.92], [7.21, 3.09, 14.54], [3.6, 9.26, 14.54], [7.21, 9.26, 14.54], [3.6, 3.09, 14.54], [7.21, 0.43, 14.54], [3.6, 6.6, 14.54], [7.21, 5.75, 14.54], [3.6, 11.92, 14.54], [5.74, 8.08, 15.15], [5.07, 4.27, 15.15], [9.48, 0.0, 15.31], [1.33, 0.0, 15.31], [5.41, 6.17, 15.42], [8.48, 8.08, 15.5], [2.34, 4.27, 15.5], [8.88, 6.17, 15.65], [1.94, 6.17, 15.65], [10.81, 6.17, 16.08], [2.0, 8.08, 16.08], [8.81, 4.27, 16.08], [3.41, 1.91, 16.11], [7.41, 10.44, 16.11], [5.41, 0.0, 16.12], [7.34, 0.0, 16.54], [3.47, 0.0, 16.54], [7.74, 1.91, 16.7], [3.07, 10.44, 16.7], [10.81, 0.0, 16.77], [6.74, 6.17, 16.89], [4.07, 6.17, 16.89], [10.48, 1.91, 17.04], [0.34, 10.44, 17.04], [1.8, 3.09, 17.66], [9.01, 9.26, 17.66], [1.8, 9.26, 17.66], [9.01, 3.09, 17.66], [1.8, 0.43, 17.66], [9.01, 6.6, 17.66], [1.8, 5.75, 17.66], [9.01, 11.92, 17.66], [0.34, 8.08, 18.28], [10.48, 4.27, 18.28], [4.07, 0.0, 18.43], [6.74, 0.0, 18.43], [10.81, 6.17, 18.55], [3.07, 8.08, 18.62], [7.74, 4.27, 18.62], [3.47, 6.17, 18.78], [7.34, 6.17, 18.78], [5.41, 6.17, 19.2], [7.41, 8.08, 19.2], [3.41, 4.27, 19.2], [8.81, 1.91, 19.24], [2.0, 10.44, 19.24], [10.81, 0.0, 19.24], [1.94, 0.0, 19.66], [8.88, 0.0, 19.66], [2.34, 1.91, 19.82], [8.48, 10.44, 19.82], [5.41, 0.0, 19.89], [1.33, 6.17, 20.01], [9.48, 6.17, 20.01], [5.07, 1.91, 20.16], [5.74, 10.44, 20.16], [7.22, 3.13, 20.76], [3.58, 9.28, 20.79], [7.19, 9.25, 20.76], [3.62, 3.06, 20.78], [7.12, 0.46, 20.87], [3.6, 6.6, 20.81], [7.24, 5.74, 20.79], [3.75, 11.96, 20.98], [5.74, 8.11, 21.39], [5.07, 4.27, 21.37], [9.34, 0.13, 21.61], [1.17, 12.23, 21.38], [5.44, 6.17, 21.64], [8.51, 8.11, 21.78], [2.3, 4.2, 21.81], [8.92, 6.23, 21.88], [1.92, 6.09, 21.87], [0.02, 6.17, 22.23], [2.11, 8.01, 22.47], [8.72, 4.3, 22.44], [3.64, 1.93, 22.45], [7.41, 10.44, 22.36], [5.6, 12.33, 23.14], [7.49, 0.01, 22.74], [3.7, 0.04, 23.04], [7.64, 1.9, 23.31], [3.11, 10.45, 23.08], [0.03, 12.26, 22.93], [6.8, 6.23, 23.11], [4.14, 6.11, 23.14], [10.2, 1.79, 23.71], [0.45, 10.41, 23.32], [1.85, 3.09, 24.02], [9.12, 9.32, 23.9], [1.91, 9.16, 23.96], [8.85, 3.29, 24.06], [1.78, 0.68, 23.6], [9.11, 6.67, 23.99], [1.87, 5.72, 24.05], [8.96, 11.83, 23.96], [0.39, 8.1, 24.64], [10.51, 4.3, 24.45], [3.55, 12.18, 24.97], [7.68, 0.27, 26.23], [0.08, 6.16, 24.86], [3.08, 8.1, 25.24], [7.74, 4.51, 25.21], [3.63, 6.19, 25.02], [7.39, 6.51, 25.02], [5.5, 6.68, 25.42], [7.62, 8.37, 25.67], [3.98, 4.53, 25.95], [9.11, 2.56, 25.97], [1.79, 10.17, 25.87], [0.78, 1.5, 26.11], [1.57, 12.07, 25.4], [9.66, 0.67, 25.44], [4.62, 1.76, 26.39], [10.13, 11.18, 26.32], [10.06, 7.89, 40.72], [0.91, 7.89, 39.59], [3.8, 9.53, 39.59], [3.8, 6.26, 39.59], [1.03, 10.99, 39.52], [2.83, 7.89, 38.5], [0.13, 9.44, 38.42], [0.13, 0.17, 38.42], [2.83, 10.98, 38.43], [10.04, 7.9, 37.23], [10.1, 10.98, 37.26], [1.91, 0.14, 37.27], [1.91, 9.48, 37.27], [1.04, 10.98, 35.98], [2.77, 10.99, 34.69], [0.16, 9.49, 34.69], [0.18, 0.12, 34.69], [2.84, 7.9, 34.68], [10.05, 7.89, 33.53], [1.94, 6.35, 33.53], [1.94, 9.44, 33.53], [10.05, 10.98, 33.53], [1.03, 10.98, 32.38], [1.1, 7.89, 32.37], [3.71, 9.39, 32.37], [3.71, 6.41, 32.37], [2.86, 7.89, 31.07], [4.57, 7.88, 29.76], [1.98, 6.43, 29.79], [2.03, 9.34, 29.77], [10.09, 7.93, 29.71], [1.06, 10.98, 28.79], [3.81, 9.4, 28.48], [3.72, 6.33, 28.59], [1.05, 7.94, 28.51], [2.81, 7.85, 27.37], [2.76, 11.01, 27.62], [0.18, 9.67, 27.49], [0.18, 0.22, 27.74], [10.06, 1.72, 40.72], [0.91, 1.72, 39.59], [3.8, 3.36, 39.59], [3.8, 0.08, 39.59], [1.03, 4.81, 39.52], [2.83, 1.72, 38.5], [0.13, 3.27, 38.42], [0.13, 6.35, 38.42], [2.83, 4.81, 38.43], [10.04, 1.72, 37.23], [10.1, 4.81, 37.26], [1.91, 6.31, 37.27], [1.91, 3.31, 37.27], [1.04, 4.81, 35.98], [2.77, 4.81, 34.69], [0.16, 3.31, 34.69], [0.18, 6.3, 34.69], [2.84, 1.72, 34.68], [10.05, 1.72, 33.53], [1.94, 0.18, 33.53], [1.94, 3.26, 33.53], [10.05, 4.81, 33.53], [1.03, 4.8, 32.38], [1.1, 1.72, 32.37], [3.71, 3.22, 32.37], [3.71, 0.23, 32.37], [2.87, 1.74, 31.1], [4.57, 1.71, 29.82], [2.01, 0.24, 29.88], [1.99, 3.22, 29.81], [10.04, 1.76, 29.87], [0.99, 4.76, 28.65], [3.71, 3.26, 28.63], [3.8, 0.17, 28.6], [1.04, 1.76, 28.79], [2.88, 1.59, 27.44], [2.76, 4.82, 27.53], [0.1, 3.16, 27.49], [0.15, 6.3, 27.59], [4.65, 10.98, 40.72], [6.32, 10.98, 39.59], [9.2, 0.27, 39.59], [9.2, 9.34, 39.59], [6.44, 1.73, 39.52], [8.24, 10.98, 38.5], [5.54, 0.18, 38.42], [5.54, 3.26, 38.42], [8.24, 1.72, 38.43], [4.63, 10.98, 37.23], [4.69, 1.72, 37.26], [7.32, 3.23, 37.27], [7.31, 0.22, 37.27], [6.44, 1.72, 35.98], [8.18, 1.73, 34.69], [5.57, 0.22, 34.69], [5.58, 3.21, 34.69], [8.25, 10.98, 34.68], [4.64, 10.98, 33.53], [7.35, 9.44, 33.53], [7.35, 0.18, 33.53], [4.64, 1.72, 33.53], [6.44, 1.72, 32.38], [6.51, 10.98, 32.37], [9.12, 0.13, 32.37], [9.11, 9.49, 32.37], [8.22, 10.96, 31.1], [9.97, 10.96, 29.89], [7.43, 9.5, 29.74], [7.34, 0.09, 29.84], [4.71, 10.96, 29.66], [6.43, 1.77, 28.64], [9.15, 0.21, 28.78], [9.19, 9.45, 28.55], [6.47, 10.97, 28.46], [8.39, 11.17, 27.5], [8.27, 1.7, 27.64], [5.68, 0.38, 27.42], [5.31, 3.22, 27.43], [4.65, 4.8, 40.72], [6.32, 4.81, 39.59], [9.2, 6.45, 39.59], [9.2, 3.17, 39.59], [6.44, 7.9, 39.52], [8.24, 4.81, 38.5], [5.54, 6.36, 38.42], [5.54, 9.43, 38.42], [8.24, 7.9, 38.43], [4.63, 4.81, 37.23], [4.69, 7.9, 37.26], [7.32, 9.4, 37.27], [7.31, 6.4, 37.27], [6.44, 7.89, 35.98], [8.18, 7.9, 34.69], [5.57, 6.4, 34.69], [5.58, 9.38, 34.69], [8.25, 4.81, 34.68], [4.64, 4.81, 33.53], [7.35, 3.26, 33.53], [7.35, 6.35, 33.53], [4.64, 7.9, 33.53], [6.44, 7.89, 32.38], [6.51, 4.8, 32.37], [9.12, 6.31, 32.37], [9.11, 3.32, 32.37], [8.23, 4.81, 31.07], [9.95, 4.81, 29.8], [7.35, 3.37, 29.74], [7.37, 6.28, 29.76], [4.66, 4.83, 29.73], [6.47, 7.86, 28.59], [9.15, 6.34, 28.62], [9.16, 3.3, 28.64], [6.43, 4.79, 28.48], [8.23, 4.88, 27.31], [8.28, 7.82, 27.48], [5.52, 6.35, 27.48], [5.64, 9.34, 27.51]], "relaxed_positions_A": [[5.41, 12.35, 7.88], [1.62, 7.32, 7.38], [9.2, 5.03, 7.38], [4.67, 1.76, 7.28], [6.14, 10.58, 7.29], [7.54, 3.19, 8.15], [3.29, 9.16, 8.15], [7.03, 9.28, 8.49], [3.8, 3.06, 8.5], [7.13, 0.7, 8.23], [3.87, 6.57, 8.31], [6.95, 5.78, 8.31], [3.69, 11.66, 8.23], [5.59, 8.27, 8.95], [5.24, 4.07, 8.95], [9.34, 12.34, 9.2], [1.48, 0.02, 9.21], [5.41, 6.17, 9.35], [8.44, 8.07, 8.51], [2.39, 4.27, 8.52], [8.95, 5.95, 8.86], [1.87, 6.4, 8.86], [0.0, 6.17, 9.25], [2.05, 8.05, 9.87], [8.78, 4.3, 9.87], [3.45, 1.96, 9.9], [7.39, 10.38, 9.89], [5.42, 12.34, 9.81], [7.54, 0.16, 10.27], [3.27, 12.19, 10.27], [7.69, 2.01, 10.43], [3.12, 10.34, 10.43], [10.81, 12.35, 10.39], [6.64, 6.6, 10.77], [4.18, 5.75, 10.77], [10.46, 1.92, 10.78], [0.36, 10.42, 10.78], [1.77, 3.13, 11.46], [9.05, 9.22, 11.47], [1.77, 9.21, 11.47], [9.05, 3.14, 11.47], [1.82, 0.47, 11.46], [9.11, 6.58, 11.32], [1.71, 5.76, 11.32], [9.0, 11.87, 11.46], [0.33, 8.11, 12.09], [10.48, 4.24, 12.09], [4.07, 12.29, 12.13], [6.75, 0.06, 12.13], [0.01, 6.17, 12.29], [3.11, 8.07, 12.35], [7.71, 4.28, 12.35], [3.46, 6.13, 12.5], [7.38, 6.21, 12.5], [5.41, 6.17, 12.95], [7.41, 8.08, 12.96], [3.41, 4.27, 12.96], [8.81, 1.91, 12.99], [2.0, 10.44, 12.99], [10.81, 0.0, 13.0], [1.94, 0.0, 13.42], [8.88, 0.0, 13.42], [2.34, 1.91, 13.58], [8.48, 10.44, 13.58], [5.41, 0.0, 13.65], [1.33, 6.17, 13.77], [9.48, 6.17, 13.77], [5.07, 1.91, 13.92], [5.74, 10.44, 13.92], [7.21, 3.09, 14.54], [3.6, 9.26, 14.54], [7.21, 9.26, 14.54], [3.6, 3.09, 14.54], [7.21, 0.43, 14.54], [3.6, 6.6, 14.54], [7.21, 5.75, 14.54], [3.6, 11.92, 14.54], [5.74, 8.08, 15.15], [5.07, 4.27, 15.15], [9.48, 0.0, 15.31], [1.33, 0.0, 15.31], [5.41, 6.17, 15.42], [8.48, 8.08, 15.5], [2.34, 4.27, 15.5], [8.88, 6.17, 15.65], [1.94, 6.17, 15.65], [10.81, 6.17, 16.08], [2.0, 8.08, 16.08], [8.81, 4.27, 16.08], [3.41, 1.91, 16.11], [7.41, 10.44, 16.11], [5.41, 0.0, 16.12], [7.34, 0.0, 16.54], [3.47, 0.0, 16.54], [7.74, 1.91, 16.7], [3.07, 10.44, 16.7], [10.81, 0.0, 16.77], [6.74, 6.17, 16.89], [4.07, 6.17, 16.89], [10.48, 1.91, 17.04], [0.34, 10.44, 17.04], [1.8, 3.09, 17.66], [9.01, 9.26, 17.66], [1.8, 9.26, 17.66], [9.01, 3.09, 17.66], [1.8, 0.43, 17.66], [9.01, 6.6, 17.66], [1.8, 5.75, 17.66], [9.01, 11.92, 17.66], [0.34, 8.08, 18.28], [10.48, 4.27, 18.28], [4.07, 0.0, 18.43], [6.74, 0.0, 18.43], [10.81, 6.17, 18.55], [3.07, 8.08, 18.62], [7.74, 4.27, 18.62], [3.47, 6.17, 18.78], [7.34, 6.17, 18.78], [5.41, 6.17, 19.2], [7.41, 8.08, 19.2], [3.41, 4.27, 19.2], [8.81, 1.91, 19.24], [2.0, 10.44, 19.24], [10.81, 0.0, 19.24], [1.94, 0.0, 19.66], [8.88, 0.0, 19.66], [2.34, 1.91, 19.82], [8.48, 10.44, 19.82], [5.41, 0.0, 19.89], [1.33, 6.17, 20.01], [9.48, 6.17, 20.01], [5.07, 1.91, 20.16], [5.74, 10.44, 20.16], [7.22, 3.12, 20.81], [3.6, 9.31, 20.82], [7.21, 9.25, 20.8], [3.63, 3.05, 20.84], [7.12, 0.44, 20.88], [3.6, 6.6, 20.78], [7.24, 5.74, 20.76], [3.74, 12.0, 20.98], [5.75, 8.11, 21.39], [5.09, 4.27, 21.37], [9.36, 0.11, 21.56], [1.18, 12.06, 21.36], [5.44, 6.18, 21.66], [8.54, 8.13, 21.77], [2.35, 4.24, 21.82], [8.9, 6.23, 21.9], [1.95, 6.15, 21.89], [0.03, 6.21, 22.22], [2.19, 8.03, 22.45], [8.73, 4.32, 22.43], [3.66, 1.91, 22.47], [7.44, 10.44, 22.37], [5.66, 12.34, 23.24], [7.5, 0.02, 22.77], [3.72, -0.0, 23.2], [7.72, 1.9, 23.24], [3.32, 10.43, 23.14], [0.04, 12.32, 22.87], [6.89, 6.23, 23.05], [4.19, 6.2, 23.11], [10.3, 1.76, 23.63], [0.66, 10.58, 23.64], [1.87, 3.05, 24.02], [9.18, 9.32, 23.99], [2.1, 9.1, 24.08], [8.95, 3.29, 24.07], [1.81, 0.59, 23.56], [9.14, 6.71, 23.98], [1.87, 5.76, 24.0], [9.02, 11.84, 23.93], [0.51, 8.12, 24.52], [10.55, 4.3, 24.36], [3.51, 12.23, 25.14], [7.96, 0.17, 26.28], [0.09, 6.19, 24.8], [3.29, 7.98, 25.2], [7.87, 4.49, 25.21], [3.62, 5.98, 25.03], [7.43, 6.45, 25.03], [5.56, 6.16, 25.44], [7.49, 8.28, 25.73], [3.45, 4.2, 25.65], [9.21, 2.53, 25.93], [2.0, 9.97, 25.95], [1.03, 1.54, 26.03], [1.44, 11.84, 25.28], [9.82, 0.67, 25.44], [5.05, 1.66, 26.38], [10.36, 11.04, 26.2], [10.34, 7.76, 40.7], [1.2, 7.76, 39.57], [4.08, 9.4, 39.57], [4.08, 6.13, 39.57], [1.31, 10.86, 39.51], [3.12, 7.76, 38.49], [0.42, 9.31, 38.4], [0.42, 0.04, 38.4], [3.11, 10.85, 38.41], [10.33, 7.77, 37.22], [10.38, 10.85, 37.25], [2.2, 0.01, 37.25], [2.19, 9.35, 37.25], [1.32, 10.85, 35.96], [3.06, 10.86, 34.68], [0.45, 9.35, 34.67], [0.46, -0.01, 34.67], [3.13, 7.77, 34.66], [10.33, 7.76, 33.52], [2.23, 6.22, 33.51], [2.22, 9.31, 33.51], [10.34, 10.85, 33.51], [1.32, 10.85, 32.36], [1.39, 7.76, 32.35], [4.0, 9.26, 32.36], [3.99, 6.28, 32.35], [3.14, 7.77, 31.04], [4.86, 7.79, 29.73], [2.26, 6.3, 29.78], [2.31, 9.24, 29.73], [10.38, 7.8, 29.67], [1.35, 10.85, 28.71], [4.07, 9.31, 28.41], [4.02, 6.21, 28.62], [1.35, 7.8, 28.49], [3.12, 7.7, 27.34], [3.07, 10.88, 27.46], [0.45, 9.47, 27.45], [0.45, 0.12, 27.66], [10.34, 1.59, 40.7], [1.2, 1.59, 39.57], [4.08, 3.23, 39.57], [4.08, -0.05, 39.57], [1.31, 4.68, 39.51], [3.12, 1.59, 38.49], [0.42, 3.14, 38.4], [0.42, 6.22, 38.4], [3.11, 4.68, 38.41], [10.33, 1.59, 37.22], [10.38, 4.68, 37.25], [2.2, 6.18, 37.25], [2.19, 3.18, 37.25], [1.32, 4.68, 35.96], [3.06, 4.68, 34.68], [0.45, 3.18, 34.67], [0.46, 6.17, 34.67], [3.13, 1.59, 34.66], [10.33, 1.59, 33.52], [2.23, 0.05, 33.51], [2.22, 3.13, 33.51], [10.34, 4.68, 33.51], [1.32, 4.67, 32.36], [1.39, 1.59, 32.35], [4.0, 3.09, 32.36], [3.99, 0.1, 32.35], [3.14, 1.6, 31.08], [4.87, 1.57, 29.83], [2.32, 0.12, 29.79], [2.3, 3.09, 29.79], [10.34, 1.63, 29.85], [1.31, 4.64, 28.61], [4.05, 3.12, 28.59], [4.09, 0.05, 28.54], [1.34, 1.64, 28.74], [3.29, 1.53, 27.39], [3.07, 4.7, 27.54], [0.39, 3.04, 27.49], [0.43, 6.18, 27.53], [4.94, 10.85, 40.7], [6.61, 10.85, 39.57], [9.49, 0.14, 39.57], [9.49, 9.21, 39.57], [6.72, 1.6, 39.51], [8.53, 10.85, 38.49], [5.82, 0.05, 38.4], [5.82, 3.13, 38.4], [8.52, 1.59, 38.41], [4.92, 10.85, 37.22], [4.98, 1.59, 37.25], [7.6, 3.1, 37.25], [7.6, 0.09, 37.25], [6.73, 1.59, 35.96], [8.47, 1.6, 34.68], [5.86, 0.09, 34.67], [5.87, 3.08, 34.67], [8.54, 10.85, 34.66], [4.93, 10.85, 33.52], [7.63, 9.31, 33.51], [7.63, 0.05, 33.51], [4.93, 1.59, 33.51], [6.73, 1.59, 32.36], [6.79, 10.85, 32.35], [9.41, 0.0, 32.36], [9.4, 9.36, 32.35], [8.52, 10.82, 31.08], [10.27, 10.82, 29.85], [7.71, 9.35, 29.74], [7.63, -0.05, 29.84], [4.98, 10.84, 29.61], [6.73, 1.6, 28.69], [9.45, 0.07, 28.78], [9.47, 9.32, 28.53], [6.76, 10.83, 28.49], [8.65, 11.01, 27.5], [8.54, 1.56, 27.65], [5.95, 0.21, 27.42], [5.76, 3.02, 27.51], [4.94, 4.67, 40.7], [6.61, 4.68, 39.57], [9.49, 6.32, 39.57], [9.49, 3.04, 39.57], [6.72, 7.77, 39.51], [8.53, 4.68, 38.49], [5.82, 6.23, 38.4], [5.82, 9.3, 38.4], [8.52, 7.76, 38.41], [4.92, 4.68, 37.22], [4.98, 7.76, 37.25], [7.6, 9.27, 37.25], [7.6, 6.27, 37.25], [6.73, 7.76, 35.96], [8.47, 7.77, 34.68], [5.86, 6.27, 34.67], [5.87, 9.25, 34.67], [8.54, 4.68, 34.66], [4.93, 4.68, 33.52], [7.63, 3.13, 33.51], [7.63, 6.22, 33.51], [4.93, 7.77, 33.51], [6.73, 7.76, 32.36], [6.79, 4.67, 32.35], [9.41, 6.18, 32.36], [9.4, 3.19, 32.35], [8.53, 4.7, 31.05], [10.27, 4.7, 29.77], [7.68, 3.23, 29.75], [7.67, 6.17, 29.76], [4.96, 4.68, 29.72], [6.74, 7.76, 28.6], [9.43, 6.22, 28.59], [9.47, 3.17, 28.64], [6.74, 4.69, 28.48], [8.53, 4.74, 27.32], [8.54, 7.72, 27.46], [5.79, 6.22, 27.47], [5.97, 9.24, 27.44]], "largest_force_eV_per_A": 0.189}, "notes_on_the_results": {"warnings": ["The slab of SrTa₄O₁₁ carries a field, by which its levels are put 0.13 eV lower at the interface than in its middle. The values are less sure for that.", "SrTa₄O₁₁'s bare levels, and so the dipole, are those of its partly filled plane, and may be far from a real surface's. So may the line-up, where the crystals hardly bond.", "The joined cell has rearranged, moving an atom of O in SrTa₄O₁₁ by 2.7 Å, and another search could end elsewhere.", "The crystals have begun to react or mix, and the values include that. These atoms have lost at least half of their shortest bonds to their own crystal, and are bonded to the other: 1 O of SrTa₄O₁₁ (from Ta to Ti).", "Alone, the slab of SrTa₄O₁₁ has rearranged, moving an atom of Sr by 1.2 Å. Its bare levels are that slab's, and the work is measured against it.", "Relaxation hadn't settled in the joined cell (0.19 eV/Å)."]}, "run_times": ["structure search with the learned potential PET-MAD and D3 (348 atoms): 1,560 s on 16 vCPUs (AMD EPYC).", "r²SCAN+rVV10 potentials and edges of a bulk crystal in our DFT code (32 atoms): 9 s on 16 vCPUs (AMD EPYC).", "HSE06 band edges of a bulk crystal in our DFT code (32 atoms): 24 s on 60 vCPUs (AMD EPYC).", "r²SCAN+rVV10 relaxation of a slab in our DFT code, 10 runs (156 to 348 atoms): 238 to 6,094 s each on 16 vCPUs (Intel Xeon).", "r²SCAN+rVV10 single point of a slab in our DFT code, 3 runs (348 atoms): 484 to 743 s each on 60 vCPUs (Intel Xeon).", "r²SCAN+rVV10 single point of a slab in our DFT code, 4 runs (156 to 192 atoms): 76 to 264 s each on 16 vCPUs (AMD EPYC, Intel Xeon)."]}